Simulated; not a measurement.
{"solid": "MoCl2", "about": "A crystal that was tested as a rival to conductors in their atomic layer deposition. It may be unstable, or no solid at these temperatures. It was relaxed from a database's structure, with no shaking. No other forms were searched, so this needn't be the lowest or the usual one.", "method": "Plane-wave PAW DFT, with no Hubbard U or spin–orbit coupling. rev-vdW-DF2 made the structures, and the other functionals are single points on those. Each energy had a search for lower electronic states, and is extrapolated to no smearing. optB88-vdW is close kin to rev-vdW-DF2, so their agreement shows little, and RPBE has no dispersion, which leaves layered and molecular crystals strained or unbound. Every functional's thermal terms come from rev-vdW-DF2's harmonic phonons (by phonopy), at a fixed volume, with no electronic, magnetic or configurational entropy. Melting, sublimation and other changes of phase are ignored.", "lab_check": "This sort of solid hasn't been checked against measurements here.", "formation_in_eV_an_atom": {"from": "solid Mo and Cl₂ as an ideal gas at 1 bar", "static_energy": {"rev-vdW-DF2": -1.078, "r²SCAN+rVV10": -1.199, "optB88-vdW": -1.141, "RPBE": -0.901}, "agreement_on_that": "The methods agree on the sign, and range over 0.30 eV an atom, or 28% of their mean.", "enthalpy_at_298_K": {"rev-vdW-DF2": -1.063, "r²SCAN+rVV10": -1.184, "optB88-vdW": -1.126, "RPBE": -0.886}, "free_energy_at_200_°C": {"rev-vdW-DF2": -0.796, "r²SCAN+rVV10": -0.917, "optB88-vdW": -0.858, "RPBE": -0.619}, "free_energy_at_300_°C": {"rev-vdW-DF2": -0.741, "r²SCAN+rVV10": -0.862, "optB88-vdW": -0.804, "RPBE": -0.564}, "free_energy_at_400_°C": {"rev-vdW-DF2": -0.687, "r²SCAN+rVV10": -0.808, "optB88-vdW": -0.75, "RPBE": -0.51}}, "in_rev-vdW-DF2": {"space_group": "Cmce (64)", "volume_in_Å³_an_atom": 24.92, "shortest_distances_in_Å": {"Cl–Mo": 2.383, "Mo–Mo": 2.603}, "structure": {"cell": {"a_Å": 9.017, "b_Å": 9.017, "c_Å": 11.302, "alpha": 90.0, "beta": 90.0, "gamma": 77.524}, "fractional_positions": "Mo 0.6314 0.6314 0.5000; Mo 0.6495 0.3505 0.5651; Mo 0.3505 0.6495 0.4349; Mo 0.8505 0.1495 0.0651; Mo 0.0652 0.9348 0.1493; Mo 0.8686 0.8686 0.0000; Mo 0.4348 0.5652 0.6493; Mo 0.9348 0.0652 0.8507; Mo 0.1495 0.8505 0.9349; Mo 0.1314 0.1314 0.0000; Mo 0.5652 0.4348 0.3507; Mo 0.3686 0.3686 0.5000; Cl 0.0435 0.2049 0.2044; Cl 0.5800 0.1710 0.4194; Cl 0.6710 0.0800 0.9194; Cl 0.6428 0.3572 0.1429; Cl 0.7951 0.9565 0.2044; Cl 0.9200 0.3290 0.9194; Cl 0.2049 0.0435 0.7956; Cl 0.6991 0.6991 0.0000; Cl 0.3572 0.6428 0.8571; Cl 0.1991 0.1991 0.5000; Cl 0.1428 0.8572 0.3571; Cl 0.5435 0.7049 0.2956; Cl 0.4200 0.8290 0.5806; Cl 0.8290 0.4200 0.4194; Cl 0.0800 0.6710 0.0806; Cl 0.1710 0.5800 0.5806; Cl 0.7049 0.5435 0.7044; Cl 0.9565 0.7951 0.7956; Cl 0.3009 0.3009 0.0000; Cl 0.3290 0.9200 0.0806; Cl 0.8009 0.8009 0.5000; Cl 0.8572 0.1428 0.6429; Cl 0.4565 0.2951 0.7044; Cl 0.2951 0.4565 0.2956"}, "phonons": {"atoms_in_the_supercell": 36, "highest_in_cm⁻¹_with_no_LO–TO_splitting": 371, "zero_point_energy_in_eV_an_atom": 0.04, "entropy_at_298_K_in_J/K_a_mole_of_formula_units": 87.4}}, "Kohn–Sham_gap_in_eV_on_the_k-mesh,_which_can_miss_the_band_edges_or_a_crossing": {"rev-vdW-DF2": 2.51, "r²SCAN+rVV10": 2.82, "optB88-vdW": 2.52, "RPBE": 2.54}, "run_times": ["rev-vdW-DF2 relaxation of a crystal (36 atoms): 16 s on 16 vCPUs (AMD EPYC).", "rev-vdW-DF2 single point, with a search for lower electronic states (36 atoms): 20 s on 16 vCPUs (AMD EPYC).", "r²SCAN+rVV10 single point, with a search for lower electronic states (36 atoms): 88 s on 16 vCPUs (AMD EPYC).", "optB88-vdW single point, with a search for lower electronic states (36 atoms): 24 s on 16 vCPUs (AMD EPYC).", "RPBE single point, with a search for lower electronic states (36 atoms): 21 s on 16 vCPUs (AMD EPYC).", "rev-vdW-DF2 forces for phonopy's finite displacements, in the DFT code (36 atoms): 148 s on 16 vCPUs (AMD EPYC)."]}